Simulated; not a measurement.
{"material": "amorphous Si₆₅Sr₃₅ oxide", "family": "silicate, aluminate and oxynitride glasses", "design": {"Al": 0, "Mg": 0, "Sr": 35, "La": 0, "Y": 0, "Sc": 0, "Ta": 0, "Ti": 0, "nitrogen": 0}, "nominal_atomic_percent": {"Si": 24.53, "Sr": 13.21, "O": 62.26}, "method": "One small cell of this glass, which a learned potential quenched from the melt. r²SCAN in the DFT code relaxed the atoms without spin, in a cell whose volume the potential had set, and HSE06 was run on the result. A gap lies between a cell's highest filled and lowest empty levels at Γ, so tail and defect states count. The formation energy is from the elements' crystals and O₂ and N₂ molecules, with no correction. The quench is many orders of magnitude faster than any real melt's, and the glass has no hydrogen or pores, so a deposited film may be denser or lighter. This composition may crystallise or unmix when it is really melted.", "check_against_measurements": "None of these values has been checked against measurements.", "atoms_in_the_cell": {"O": 51, "Si": 20, "Sr": 11}, "shows_crystalline_order": false, "formation_energy_ev_per_atom": -3.073, "r2scan_gap_ev": 4.045, "hse06_gap_ev": 5.108, "relaxation": {"converged": true, "steps": 7, "energy_change_ev": -0.132, "largest_force_left_ev_per_angstrom": 0.045}, "structure_from_the_learned_potential": {"cubic_cell_side_angstrom": 10.733, "positions_angstrom": {"O": [[2.367, 5.668, 10.034], [3.156, 2.351, 5.732], [0.672, 3.087, 1.276], [4.273, 7.027, 8.658], [7.676, 1.356, 7.277], [5.602, 2.951, 7.838], [1.206, 0.277, 7.156], [3.022, 5.079, 7.387], [7.66, 7.796, 1.375], [3.435, 5.878, 4.26], [5.471, 9.854, 2.489], [5.633, 0.235, 8.269], [6.227, 8.637, 9.197], [1.268, 10.506, 9.688], [6.63, 3.746, 3.427], [6.088, 6.347, 5.365], [5.814, 6.503, 10.72], [7.521, 8.273, 3.879], [7.653, 8.062, 6.465], [6.646, 1.473, 2.305], [10.691, 1.434, 3.298], [8.645, 5.493, 4.017], [3.011, 6.339, 1.687], [7.523, 5.197, 1.51], [10.6, 8.689, 7.425], [0.396, 6.351, 6.06], [1.382, 9.156, 5.287], [10.091, 6.248, 8.468], [9.885, 1.038, 8.533], [9.53, 3.016, 6.56], [8.569, 3.28, 9.05], [5.465, 6.647, 2.533], [4.492, 2.356, 3.552], [9.984, 8.468, 2.773], [1.398, 2.377, 8.97], [0.453, 6.224, 1.025], [3.884, 9.824, 9.849], [5.051, 3.23, 1.112], [3.554, 8.302, 3.334], [2.559, 0.005, 1.192], [3.713, 10.727, 4.311], [5.576, 1.257, 5.739], [1.848, 7.298, 8.07], [9.727, 10.46, 5.772], [6.725, 5.957, 8.414], [5.383, 8.886, 5.087], [9.082, 3.318, 2.565], [2.034, 8.266, 0.185], [6.269, 10.676, 0.114], [0.641, 3.949, 3.842], [8.066, 10.181, 2.165]], "Si": [[6.604, 10.706, 1.712], [4.607, 9.473, 3.78], [6.022, 1.516, 7.315], [6.706, 7.809, 5.217], [8.419, 8.613, 2.601], [5.828, 7.026, 9.153], [5.444, 10.033, 9.584], [1.894, 6.684, 0.566], [0.367, 9.85, 6.306], [6.615, 6.572, 1.398], [8.032, 4.507, 2.952], [3.894, 6.687, 2.973], [0.303, 7.089, 7.497], [5.654, 2.765, 2.507], [0.017, 2.952, 2.748], [2.903, 6.142, 8.56], [8.964, 2.277, 7.869], [2.427, 9.822, 10.625], [0.821, 0.927, 8.609], [4.141, 1.476, 4.891]], "Sr": [[6.43, 3.987, 9.885], [0.203, 6.306, 3.566], [1.217, 3.64, 6.205], [8.621, 1.364, 4.492], [2.728, 2.371, 0.445], [3.124, 7.622, 5.919], [8.38, 9.667, 7.883], [1.107, 10.106, 3.076], [4.798, 4.393, 5.815], [8.405, 5.619, 6.631], [10.48, 4.476, 10.196]]}}, "structure_relaxed_by_dft": {"cubic_cell_side_angstrom": 10.733, "positions_angstrom": {"O": [[2.368, 5.698, 10.029], [3.181, 2.356, 5.747], [0.717, 3.091, 1.276], [4.296, 7.011, 8.63], [7.683, 1.335, 7.31], [5.624, 2.949, 7.843], [1.211, 0.249, 7.125], [3.026, 5.054, 7.425], [7.626, 7.758, 1.376], [3.419, 5.923, 4.286], [5.467, 9.903, 2.501], [5.611, 0.246, 8.288], [6.221, 8.627, 9.216], [1.276, 10.492, 9.66], [6.655, 3.717, 3.441], [6.1, 6.368, 5.414], [5.754, 6.493, 0.011], [7.527, 8.264, 3.881], [7.646, 8.114, 6.475], [6.674, 1.487, 2.246], [10.678, 1.46, 3.302], [8.614, 5.495, 4.012], [3.0, 6.357, 1.701], [7.475, 5.179, 1.504], [10.593, 8.658, 7.379], [0.4, 6.313, 6.07], [1.35, 9.134, 5.223], [10.119, 6.23, 8.473], [9.9, 1.017, 8.534], [9.545, 2.99, 6.582], [8.578, 3.263, 9.067], [5.461, 6.616, 2.582], [4.531, 2.317, 3.562], [9.957, 8.458, 2.732], [1.411, 2.357, 8.922], [0.456, 6.215, 1.038], [3.858, 9.794, 9.82], [5.054, 3.251, 1.132], [3.559, 8.328, 3.323], [2.547, 0.007, 1.173], [3.712, 10.731, 4.35], [5.595, 1.252, 5.764], [1.87, 7.314, 8.044], [9.723, 10.455, 5.761], [6.762, 5.971, 8.463], [5.387, 8.898, 5.077], [9.103, 3.359, 2.5], [2.014, 8.269, 0.2], [6.213, 10.678, 0.106], [0.606, 3.972, 3.846], [8.057, 10.153, 2.091]], "Si": [[6.603, 10.714, 1.689], [4.602, 9.496, 3.782], [6.04, 1.516, 7.334], [6.71, 7.83, 5.225], [8.4, 8.6, 2.573], [5.83, 7.016, 9.18], [5.416, 10.014, 9.573], [1.881, 6.683, 0.573], [0.365, 9.829, 6.275], [6.57, 6.55, 1.412], [8.036, 4.504, 2.938], [3.883, 6.706, 2.988], [0.318, 7.068, 7.492], [5.675, 2.762, 2.508], [0.035, 2.972, 2.731], [2.902, 6.153, 8.556], [8.978, 2.254, 7.893], [2.41, 9.813, 10.619], [0.836, 0.908, 8.575], [4.163, 1.473, 4.917]], "Sr": [[6.461, 3.964, 9.902], [0.191, 6.33, 3.597], [1.207, 3.655, 6.185], [8.675, 1.429, 4.577], [2.725, 2.362, 0.406], [3.151, 7.707, 5.928], [8.432, 9.65, 7.917], [1.015, 10.125, 3.016], [4.781, 4.435, 5.828], [8.415, 5.63, 6.64], [10.489, 4.465, 10.204]]}}, "run_times": ["a learned potential's quench at 7 K/ps in LAMMPS, 4 melts to a run, 4 runs (400 atoms): 4,954 to 5,038 s each on 4 vCPUs (AMD EPYC).", "a learned potential's quench of 6 small cells in LAMMPS (82 atoms): 241 s on 4 vCPUs (AMD EPYC).", "r²SCAN relaxation, 6 runs (80 to 82 atoms): 45 to 57 s each on 16 vCPUs (AMD EPYC).", "r²SCAN single point, 6 runs (80 to 82 atoms): 7 to 12 s each on 16 vCPUs (AMD EPYC).", "HSE06 single point, 6 runs (80 to 82 atoms): 20 to 24 s each on 16 vCPUs (AMD EPYC)."]}